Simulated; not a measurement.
{"formula": "AcBiV2O8", "space_group": "I-4m2", "property": "orbital make-up of the electronic states", "method": {"name": "r²SCAN, with Löwdin's projections of the states", "program": "our DFT code", "known_error": "In our tests on 61 crystals, our DFT code and VASP agreed within 0.05 eV on a centre and 1 point on a share nine times in ten, but another choice of orbitals often changes a share by 10 to 60% of itself, and typically moves a centre by 0.1 eV, or by 0.3 for an early metal's d and 0.7 for a metal's p."}, "notes": ["Our DFT code projects the states on free atoms' orbitals, made orthogonal by Löwdin's method, and our own script averages over energy, so counts and shares are approximate.", "A shell's centre is the mean energy of the middle 80% of its filled states, over all its element's atoms, and its marks are the means around their 10% and 90% points. Its count includes its share of the bonds, so a formally empty shell has one too.", "What a shell has below the lowest energy that is counted, as in the 2s bands of N, O and F, is left out, so its count can be short.", "Energies are from the valence-band top, and states are counted down to −12 eV, or −17 for Bi 6s. A shell may have gaps between its marks, so its centre is a mean and needn't be a level. Weight in a distant band can pull a mark far out, and the centre too.", "The shares of the highest filled and the lowest empty state are means over any states that are degenerate with them. Those within 0.3 eV can differ, since a flatter band nearby can outweigh that state.", "The rest of the states lies in shells that aren't named, such as most elements' outer s, or in no orbital, as between the atoms. Most metals' empty p shells aren't projected on, so their neighbours' counts and shares take in part of that weight.", "The d shell of Ac is wide enough to take in part of the neighbours' states, so its weight in the filled states can be too high.", "The f shell of Ac is empty in the free atom, so its count is mixed in from other states, and its weight in the filled states depends much on the projection.", "These states are calculated without spin–orbit coupling, which would split Bi 6p.", "The remaining notes are on the crystal's structure and ground state.", "With spin–orbit coupling a gap in r²SCAN is usually too narrow, so it needn't be nearer the real one than the gap without."], "values": {"filled_shells": {"Bi 6s": {"electrons_per_atom": 1.8, "centre_eV": -7.59, "lower_mark_eV": -8.8, "upper_mark_eV": -0.7}, "Bi 6p": {"electrons_per_atom": 1.1, "centre_eV": -3.49, "lower_mark_eV": -3.9, "upper_mark_eV": -1.5}, "Ac 6d": {"electrons_per_atom": 1.0, "centre_eV": -2.33, "lower_mark_eV": -3.8, "upper_mark_eV": -0.8}, "Ac 5f": {"electrons_per_atom": 0.4, "centre_eV": -1.72, "lower_mark_eV": -4.2, "upper_mark_eV": -0.4}, "V 3d": {"electrons_per_atom": 2.9, "centre_eV": -2.73, "lower_mark_eV": -3.8, "upper_mark_eV": -1.6}, "O 2p": {"electrons_per_atom": 4.8, "centre_eV": -1.74, "lower_mark_eV": -3.6, "upper_mark_eV": -0.3}}, "shares_within_0.3_eV_of_the_valence_band_top_percent": {"O 2p": 92, "Bi 6s": 3, "V 3d": 2, "Ac 5f": 1, "the rest": 3}, "shares_within_0.3_eV_of_the_conduction_band_bottom_percent": {"V 3d": 65, "Bi 6p": 14, "O 2p": 14, "Ac 6d": 3, "Ac 5f": 1, "the rest": 4}, "shares_of_the_highest_filled_state_percent": {"O 2p": 83, "Bi 6s": 9, "V 3d": 4, "the rest": 3}, "shares_of_the_lowest_empty_state_percent": {"V 3d": 65, "Bi 6p": 22, "O 2p": 8, "Ac 5f": 1, "the rest": 4}}, "structure": {"cell": {"a": 7.485, "c": 6.577}, "sites": [["Bi", "2a", 0, 0, 0], ["Ac", "2c", 0, 0.5, 0.25], ["V", "2b", 0, 0, 0.5], ["V", "2d", 0, 0.5, 0.75], ["O", "8i", 0.1729, 0, 0.6705], ["O", "8i", 0.3193, 0, 0.0895]], "relaxed_in": "r²SCAN", "starting_structure": "a guess, made by putting other elements into another crystal's structure, and relaxing or resizing it with learned potentials"}, "ground_state": {"method": "r²SCAN", "program": "our DFT code", "energy_above_hull_meV_per_atom": 20, "magnetic_order": "none"}, "notes_on_the_results": {"notes": ["The remaining notes are on the crystal's structure and ground state.", "Without spin–orbit coupling, a wide gap in r²SCAN of an oxide of Bi is typically within about 10% of the measured edge of absorption."]}, "run_times": {"this_property": ["Our DFT code, r²SCAN single point with density of states (12 atoms, 5×5×5 k-mesh, 11×11×11 k-mesh for the density of states): 32 s on 16 vCPUs (Intel Xeon)."]}}